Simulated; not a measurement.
{"material": "P-6m2 InSe(0001) on R3c BaB₂O₄(11-20)", "family": "junctions of semiconductors and insulators", "design": {"substrate": "BaB2O4", "film": "InSe P-6m2", "fit": 1}, "method": "One abrupt interface between two stoichiometric slabs in vacuum, at 0 K, with the film strained to the substrate. Indices are on the axes of each space group's standard setting. Each crystal was relaxed beforehand in r²SCAN+rVV10 in VASP. The learned potential PET-MAD ranked its faces and endings, and with D3 chose the arrangement, and but for magnetic metals and some other magnets set the film's thinning and inner displacements and each slab's far face, which DFT holds as they are. r²SCAN+rVV10 in our DFT code (PAW, 480 eV, dipole correction) relaxed up to 6 Å on each side of the interface, and the same atoms of each slab alone, for up to three pairs of endings. The values are those of the pair with the highest work of separation less the cost of its two cuts, which is the potential's less what the bare slabs gain in DFT. Band edges are those of the unstrained bulk crystals in HSE06, plus any spin–orbit shift from r²SCAN in VASP, lined up by the atoms' potentials in each slab's middle, and followed to the interface along any field there.", "check_against_measurements": {"summary": "The valence offsets were compared with published measurements on 103 pairs, whatever face was measured, and the conduction offsets on 40, many of them derived from measured gaps. They were 0.91 and 0.93 eV off (root mean square). Half of the valence offsets were within 0.38 eV, but 19 missed by over 1 eV, and the worst by 3.9 eV. Sorted afterwards, those with a face that is said to be made neutral by a partly filled plane, or with a warning of a field, did no better than predicting no change, and those with a gap of over 6 eV were about 1.2 eV off. The work and the dipole are unchecked. About a fifth of the library was added after this comparison: most of its magnets, ordered alloys and semimetals, every crystal of over 24 atoms, and those with Pr, Nd or a noble gas.", "properties": {"valence offset": {"bar": "missed, with a mean error in a change of 0.92 eV, against a bar of 0.35 and 1.76 for predicting no change", "least_change_taken_as_resolved": "0.95 eV"}, "conduction offset": {"bar": "missed, with a mean error in a change of 0.70 eV, against a bar of 0.35 and 1.42 for predicting no change", "least_change_taken_as_resolved": "0.95 eV"}}}, "warnings": ["Only those faces of BaB₂O₄ that have small cells were tried, so it may have one of lower energy.", "Nothing tests how far the two crystals would react in time, or whether this interface could be grown. Other faces, endings or oxygen contents can give very different values."], "substrate": {"formula": "BaB2O4", "space_group": "R3c", "lattice_lengths_A": [12.534, 12.534, 12.445], "face": "(11-20)", "cells_in_the_ending": 1, "outer_planes_before_relaxing": "O₂, Ba₂O at 0.5 Å, BaO at 0.9 Å, B₂O₂ at 1.3 Å", "on_the_relaxed_bare_face": "each element's outermost atom lies at a depth of 0.0 Å for O, 0.4 Å for Ba and 1.2 Å for B", "hse06_gap_eV": 6.72, "r2scan_rvv10_gap_without_spin_orbit_coupling_eV": 5.47, "spin_orbit_coupling_included": true, "bare_ionisation_energy_eV": 6.59, "bare_electron_affinity_eV": -0.13}, "film": {"formula": "InSe", "space_group": "P-6m2", "lattice_lengths_A": [4.026, 4.026, 16.891], "face": "(0001)", "cells_in_the_ending": 1, "outer_planes_before_relaxing": "Se, In at 1.3 Å", "on_the_relaxed_bare_face": "each element's outermost atom lies at a depth of 0.0 Å for Se and 1.2 Å for In", "note": "The lattice lengths are the unstrained crystal's, and the bare levels the strained film's.", "hse06_gap_eV": 1.1, "r2scan_rvv10_gap_without_spin_orbit_coupling_eV": 0.79, "spin_orbit_coupling_included": true, "bare_ionisation_energy_eV": 5.72, "bare_electron_affinity_eV": 4.62}, "fit": "6 cells of InSe(0001) on 1 of BaB₂O₄(11-20), with [2-1-10] along [1-10-1], in 90.1 Å² and 222 atoms; the film is strained by +3.8% and +3.0% in the plane and −2.3% along its normal", "values": {"valence_offset_eV": 1.34, "conduction_offset_eV": -4.29, "work_of_separation_J_per_m2": 0.29, "shortest_distance_across_A": 2.96, "interface_dipole_eV": 0.46, "alignment": "straddling (type I), with the lower conduction edge in InSe and the higher valence edge in InSe"}, "standard_errors": {}, "definitions": {"valence_offset_eV": "The film's valence edge less the substrate's.", "conduction_offset_eV": "The film's conduction edge less the substrate's.", "work_of_separation_J_per_m2": "The energy to part the interface into two relaxed slabs, with the film still strained.", "shortest_distance_across_A": "The shortest distance between an atom of the substrate and one of the film.", "interface_dipole_eV": "How far joining raises the film's levels against the substrate's, from where a common vacuum level puts them."}, "search": ["the learned potential PET-MAD, with D3's dispersion, relaxed 32 placings, and has a work of separation of 0.32 J/m² for this one", "BaB₂O₄ ends, before relaxing and in one cell of its face, in O₂, Ba₂O at 0.5 Å, BaO at 0.9 Å, B₂O₂ at 1.3 Å", "InSe ends, before relaxing and in one cell of its face, in Se, In at 1.3 Å"], "other_endings": [], "bonding": "shortest distance across 2.96 Å (Se–O, the film's atom first); contacts within 1.17 times their covalent radii and 0.7 Å of both atoms' shortest: Se–Ba 4.4 per nm² at 3.52–3.82 Å", "structure": {"cell_A": [[8.341, 0.0, 0.0], [-2.151, 10.797, 0.0], [0.0, 0.0, 64.0]], "symbols": "O O Ba Ba O O Ba B B O O B O O B O B O O B O O B O O B O B O O B O O B B Ba O O Ba Ba O O O O Ba Ba O O Ba B B O O B O O B O B O O B O O B O O B O B O O B O O B B Ba O O Ba Ba O O O O Ba Ba O O Ba B B O O B O O B O B O O B O O B O O B O B O O B O O B B Ba O O Ba Ba O O Se In In Se Se In In Se Se In In Se Se In In Se Se In In Se Se In In Se Se In In Se Se In In Se Se In In Se Se In In Se Se In In Se Se In In Se Se In In Se Se In In Se Se In In Se Se In In Se Se In In Se Se In In Se Se In In Se Se In In Se Se In In Se Se In In Se Se In In Se Se In In Se", "substrate_atoms": 126, "positions_from_the_learned_potential_A": [[5.58, 8.43, 6.98], [-0.62, 10.65, 7.37], [-0.64, 7.1, 7.41], [6.51, 3.11, 7.71], [5.52, 5.43, 7.68], [4.08, 2.24, 8.04], [1.86, 10.38, 8.02], [5.4, 8.79, 8.2], [1.13, 0.35, 8.5], [2.05, 3.55, 8.23], [3.41, 6.45, 8.29], [4.64, 5.87, 8.56], [0.0, 1.17, 8.73], [0.05, 4.83, 8.52], [3.18, 2.92, 8.74], [4.32, 9.53, 8.73], [1.16, 4.28, 9.0], [1.54, 7.83, 8.93], [6.33, 8.36, 9.22], [2.64, 7.14, 9.23], [1.93, 0.09, 9.67], [4.95, 5.73, 9.95], [-0.31, 1.73, 9.99], [3.33, 3.0, 10.15], [6.96, 2.5, 10.15], [4.14, 9.82, 10.09], [1.42, 4.38, 10.39], [6.25, 8.66, 10.57], [3.01, 10.38, 10.49], [3.11, 7.09, 10.58], [1.72, 0.65, 10.92], [0.56, 1.45, 11.03], [5.17, 9.48, 10.96], [4.25, 6.38, 10.98], [2.45, 3.67, 11.02], [-1.05, 5.35, 11.37], [-1.25, 8.18, 11.47], [2.49, 0.45, 11.96], [1.28, 8.72, 11.87], [4.97, 1.82, 11.92], [4.71, 6.33, 12.22], [2.63, 3.58, 12.33], [6.8, 3.58, 13.19], [0.54, 6.33, 13.3], [0.79, 1.94, 13.61], [5.42, 8.84, 13.66], [6.51, 0.51, 13.79], [2.94, 8.19, 14.12], [3.07, 5.41, 14.15], [6.62, 3.79, 14.48], [0.09, 6.5, 14.53], [0.98, 9.45, 14.54], [4.53, 1.53, 14.6], [5.76, 0.86, 14.81], [-1.1, 7.15, 14.85], [-1.13, 10.52, 14.97], [2.12, 8.76, 14.99], [5.51, 4.46, 15.02], [0.0, 9.97, 15.39], [2.61, 2.75, 15.41], [7.55, 3.3, 15.42], [3.71, 2.04, 15.62], [0.85, 6.03, 15.64], [6.09, 0.64, 16.15], [6.8, 7.43, 16.17], [2.3, 8.69, 16.37], [5.71, 8.14, 16.38], [5.25, 4.58, 16.4], [0.26, 9.86, 16.78], [7.37, 3.36, 16.81], [4.12, 5.12, 16.82], [4.14, 1.76, 16.94], [0.51, 6.26, 16.98], [-0.72, 6.93, 17.2], [6.23, 4.05, 17.25], [5.34, 1.1, 17.26], [1.37, 9.19, 17.31], [8.31, 0.01, 17.65], [-0.16, 2.79, 17.68], [1.27, 5.91, 18.01], [2.33, 3.44, 18.13], [3.88, 7.33, 18.18], [5.78, 0.93, 18.49], [1.55, 8.98, 18.6], [5.72, 8.98, 19.46], [1.61, 0.93, 19.57], [-0.26, 7.19, 19.91], [6.52, 3.35, 19.96], [5.56, 5.85, 19.91], [4.01, 2.78, 20.37], [2.05, 10.73, 20.44], [5.58, 9.1, 20.77], [1.17, 1.04, 20.81], [2.07, 4.04, 20.9], [3.6, 6.85, 20.77], [4.78, 6.1, 20.94], [-0.02, 1.69, 21.19], [-0.07, 4.97, 21.42], [3.2, 3.29, 21.28], [4.51, 9.74, 21.41], [1.07, 4.42, 21.81], [1.68, 8.0, 21.61], [6.52, 8.51, 21.63], [2.74, 7.23, 21.8], [1.93, 0.51, 21.85], [5.04, 5.68, 22.24], [7.88, 1.78, 22.55], [3.37, 3.1, 22.65], [6.78, 2.46, 22.83], [4.3, 9.64, 22.81], [1.31, 4.19, 23.18], [6.36, 8.34, 23.02], [3.18, 10.16, 23.3], [3.08, 6.77, 23.09], [1.57, 0.56, 23.22], [0.33, 1.14, 23.51], [5.23, 8.94, 23.57], [4.25, 6.05, 23.39], [2.44, 3.49, 23.67], [7.08, 5.01, 23.9], [-1.09, 7.62, 23.68], [2.42, 0.07, 24.1], [1.25, 8.55, 24.17], [4.7, 1.6, 24.38], [4.68, 5.71, 24.57], [2.68, 3.12, 24.89], [0.78, 6.26, 57.02], [2.87, 5.06, 55.83], [2.88, 5.05, 53.03], [0.79, 6.25, 51.84], [2.87, 7.46, 48.77], [0.79, 6.26, 47.57], [0.79, 6.26, 44.78], [2.87, 7.45, 43.59], [0.79, 6.26, 40.52], [2.88, 5.06, 39.33], [2.88, 5.05, 36.53], [0.79, 6.25, 35.34], [2.87, 7.46, 32.27], [0.79, 6.26, 31.1], [0.76, 6.26, 28.32], [2.85, 7.47, 27.11], [2.89, 2.66, 57.02], [4.98, 1.46, 55.83], [4.99, 1.46, 53.03], [2.9, 2.65, 51.84], [4.98, 3.86, 48.77], [2.9, 2.66, 47.57], [2.9, 2.66, 44.78], [4.98, 3.85, 43.59], [2.9, 2.66, 40.52], [4.99, 1.46, 39.33], [4.99, 1.46, 36.53], [2.9, 2.65, 35.34], [4.98, 3.86, 32.27], [2.89, 2.67, 31.04], [2.86, 2.72, 28.2], [5.04, 3.83, 27.1], [2.85, 9.86, 57.02], [4.93, 8.66, 55.83], [4.94, 8.65, 53.03], [2.85, 9.85, 51.84], [7.09, 0.26, 48.77], [2.85, 9.86, 47.57], [2.85, 9.85, 44.78], [7.09, 0.25, 43.59], [2.86, 9.86, 40.52], [4.94, 8.66, 39.33], [4.94, 8.65, 36.53], [2.85, 9.85, 35.34], [7.09, 0.26, 32.27], [2.86, 9.86, 31.12], [2.92, 9.86, 28.36], [7.08, 0.29, 27.07], [4.95, 6.26, 57.02], [7.04, 5.06, 55.83], [7.05, 5.05, 53.03], [4.96, 6.25, 51.84], [-1.3, 7.46, 48.77], [4.96, 6.26, 47.57], [4.96, 6.26, 44.78], [-1.3, 7.45, 43.59], [4.96, 6.26, 40.52], [7.05, 5.06, 39.33], [7.05, 5.05, 36.53], [4.96, 6.25, 35.34], [-1.3, 7.46, 32.27], [4.96, 6.26, 31.05], [4.99, 6.26, 28.2], [-1.26, 7.47, 27.04], [7.06, 2.66, 57.02], [0.81, 1.46, 55.83], [0.82, 1.46, 53.03], [7.07, 2.65, 51.84], [0.81, 3.86, 48.77], [7.07, 2.66, 47.57], [7.07, 2.66, 44.78], [0.81, 3.85, 43.59], [7.07, 2.66, 40.52], [0.82, 1.46, 39.33], [0.82, 1.46, 36.53], [7.07, 2.65, 35.34], [0.81, 3.86, 32.27], [7.07, 2.66, 31.11], [7.1, 2.67, 28.34], [0.74, 3.9, 27.06], [-1.32, 9.86, 57.02], [0.76, 8.66, 55.83], [0.77, 8.65, 53.03], [-1.32, 9.85, 51.84], [2.92, 0.26, 48.77], [-1.32, 9.86, 47.57], [-1.32, 9.85, 44.78], [2.92, 0.25, 43.59], [-1.32, 9.86, 40.52], [0.77, 8.66, 39.33], [0.77, 8.65, 36.53], [-1.32, 9.85, 35.34], [2.92, 0.26, 32.27], [-1.32, 9.86, 31.08], [-1.33, 9.87, 28.26], [2.98, 0.24, 27.17]], "relaxed_positions_A": [[5.58, 8.43, 6.98], [-0.62, 10.65, 7.37], [-0.64, 7.1, 7.41], [6.51, 3.11, 7.71], [5.52, 5.43, 7.68], [4.08, 2.24, 8.04], [1.86, 10.38, 8.02], [5.4, 8.79, 8.2], [1.13, 0.35, 8.5], [2.05, 3.55, 8.23], [3.41, 6.45, 8.29], [4.64, 5.87, 8.56], [0.0, 1.17, 8.73], [0.05, 4.83, 8.52], [3.18, 2.92, 8.74], [4.32, 9.53, 8.73], [1.16, 4.28, 9.0], [1.54, 7.83, 8.93], [6.33, 8.36, 9.22], [2.64, 7.14, 9.23], [1.93, 0.09, 9.67], [4.95, 5.73, 9.95], [-0.31, 1.73, 9.99], [3.33, 3.0, 10.15], [6.96, 2.5, 10.15], [4.14, 9.82, 10.09], [1.42, 4.38, 10.39], [6.25, 8.66, 10.57], [3.01, 10.38, 10.49], [3.11, 7.09, 10.58], [1.72, 0.65, 10.92], [0.56, 1.45, 11.03], [5.17, 9.48, 10.96], [4.25, 6.38, 10.98], [2.45, 3.67, 11.02], [-1.05, 5.35, 11.37], [-1.25, 8.18, 11.47], [2.49, 0.45, 11.96], [1.28, 8.72, 11.87], [4.97, 1.82, 11.92], [4.71, 6.33, 12.22], [2.63, 3.58, 12.33], [6.8, 3.58, 13.19], [0.54, 6.33, 13.3], [0.79, 1.94, 13.61], [5.42, 8.84, 13.66], [6.51, 0.51, 13.79], [2.94, 8.19, 14.12], [3.07, 5.41, 14.15], [6.62, 3.79, 14.48], [0.09, 6.5, 14.53], [0.98, 9.45, 14.54], [4.53, 1.53, 14.6], [5.76, 0.86, 14.81], [-1.1, 7.15, 14.85], [-1.13, 10.52, 14.97], [2.12, 8.76, 14.99], [5.51, 4.46, 15.02], [0.0, 9.97, 15.39], [2.61, 2.75, 15.41], [7.55, 3.3, 15.42], [3.71, 2.04, 15.62], [0.85, 6.03, 15.64], [6.09, 0.64, 16.15], [6.8, 7.43, 16.17], [2.3, 8.69, 16.37], [5.71, 8.14, 16.38], [5.25, 4.58, 16.4], [0.26, 9.86, 16.78], [7.37, 3.36, 16.81], [4.12, 5.12, 16.82], [4.14, 1.76, 16.94], [0.51, 6.26, 16.98], [-0.72, 6.93, 17.2], [6.23, 4.05, 17.25], [5.34, 1.1, 17.26], [1.37, 9.19, 17.31], [8.31, 0.01, 17.65], [-0.16, 2.79, 17.68], [1.27, 5.91, 18.01], [2.33, 3.44, 18.13], [3.88, 7.33, 18.18], [5.78, 0.93, 18.49], [1.55, 8.98, 18.6], [5.72, 8.98, 19.46], [1.61, 0.93, 19.57], [-0.27, 7.2, 19.9], [6.52, 3.34, 19.95], [5.56, 5.84, 19.92], [4.02, 2.77, 20.41], [2.05, 10.73, 20.44], [5.58, 9.11, 20.77], [1.17, 1.03, 20.81], [2.08, 4.03, 20.91], [3.59, 6.84, 20.77], [4.78, 6.1, 20.95], [-0.02, 1.68, 21.2], [-0.06, 4.98, 21.41], [3.2, 3.28, 21.31], [4.52, 9.76, 21.41], [1.08, 4.42, 21.82], [1.68, 8.0, 21.61], [6.52, 8.52, 21.63], [2.74, 7.22, 21.81], [1.92, 0.48, 21.85], [5.04, 5.69, 22.25], [7.88, 1.77, 22.55], [3.36, 3.09, 22.68], [6.78, 2.46, 22.83], [4.3, 9.65, 22.8], [1.3, 4.18, 23.19], [6.35, 8.35, 23.02], [3.18, 10.18, 23.29], [3.06, 6.76, 23.09], [1.57, 0.56, 23.22], [0.33, 1.14, 23.51], [5.22, 8.95, 23.56], [4.24, 6.04, 23.4], [2.42, 3.49, 23.7], [7.08, 5.02, 23.87], [-1.09, 7.63, 23.69], [2.43, 0.1, 24.11], [1.24, 8.56, 24.15], [4.71, 1.61, 24.37], [4.66, 5.69, 24.58], [2.66, 3.15, 24.93], [0.78, 6.26, 56.99], [2.87, 5.07, 55.8], [2.88, 5.06, 53.0], [0.79, 6.26, 51.81], [2.88, 7.46, 48.73], [0.79, 6.27, 47.54], [0.79, 6.26, 44.75], [2.88, 7.46, 43.56], [0.79, 6.26, 40.49], [2.88, 5.07, 39.3], [2.88, 5.06, 36.5], [0.79, 6.26, 35.31], [2.88, 7.46, 32.24], [0.79, 6.27, 31.08], [0.75, 6.26, 28.31], [2.84, 7.47, 27.11], [2.89, 2.67, 56.99], [4.98, 1.47, 55.8], [4.99, 1.46, 53.0], [2.9, 2.66, 51.81], [4.98, 3.87, 48.73], [2.9, 2.67, 47.54], [2.9, 2.66, 44.75], [4.98, 3.86, 43.56], [2.9, 2.66, 40.49], [4.99, 1.47, 39.3], [4.99, 1.46, 36.5], [2.9, 2.66, 35.31], [4.98, 3.87, 32.24], [2.9, 2.68, 30.98], [2.85, 2.73, 28.12], [5.05, 3.83, 27.08], [2.85, 9.86, 56.99], [4.93, 8.67, 55.8], [4.94, 8.66, 53.0], [2.86, 9.86, 51.81], [7.09, 0.27, 48.73], [2.86, 9.87, 47.54], [2.86, 9.86, 44.75], [7.09, 0.26, 43.56], [2.86, 9.86, 40.49], [4.94, 8.67, 39.3], [4.94, 8.66, 36.5], [2.86, 9.86, 35.31], [7.09, 0.27, 32.24], [2.86, 9.86, 31.1], [2.9, 9.86, 28.34], [7.07, 0.28, 27.06], [4.95, 6.26, 56.99], [7.04, 5.07, 55.8], [7.05, 5.06, 53.0], [4.96, 6.26, 51.81], [-1.29, 7.46, 48.73], [4.96, 6.27, 47.54], [4.96, 6.26, 44.75], [-1.3, 7.46, 43.56], [4.96, 6.26, 40.49], [7.05, 5.07, 39.3], [7.05, 5.06, 36.5], [4.96, 6.26, 35.31], [-1.29, 7.46, 32.24], [4.97, 6.26, 31.01], [4.98, 6.27, 28.17], [-1.27, 7.48, 27.04], [7.06, 2.67, 56.99], [0.81, 1.47, 55.8], [0.82, 1.46, 53.0], [7.07, 2.66, 51.81], [0.81, 3.87, 48.73], [7.07, 2.67, 47.54], [7.07, 2.66, 44.75], [0.81, 3.86, 43.56], [7.07, 2.66, 40.49], [0.82, 1.47, 39.3], [0.82, 1.46, 36.5], [7.07, 2.66, 35.31], [0.81, 3.87, 32.24], [7.07, 2.67, 31.09], [7.09, 2.67, 28.34], [0.71, 3.91, 27.04], [-1.32, 9.86, 56.99], [0.76, 8.67, 55.8], [0.77, 8.66, 53.0], [-1.31, 9.86, 51.81], [2.92, 0.27, 48.73], [-1.31, 9.87, 47.54], [-1.31, 9.86, 44.75], [2.92, 0.26, 43.56], [-1.31, 9.86, 40.49], [0.77, 8.67, 39.3], [0.77, 8.66, 36.5], [-1.31, 9.86, 35.31], [2.92, 0.27, 32.24], [-1.32, 9.87, 31.06], [-1.34, 9.86, 28.25], [2.96, 0.23, 27.16]], "largest_force_eV_per_A": 0.051}, "run_times": ["structure search with the learned potential PET-MAD and D3 (222 atoms): 915 s on 16 vCPUs (AMD EPYC).", "r²SCAN+rVV10 potentials and edges of a bulk crystal in our DFT code, 2 runs (8 to 42 atoms): 7 to 18 s each on 16 vCPUs (AMD EPYC).", "HSE06 band edges of a bulk crystal in our DFT code (42 atoms): 25 s on 60 vCPUs (AMD EPYC).", "HSE06 band edges of a bulk crystal in our DFT code (8 atoms): 10 s on 16 vCPUs (AMD EPYC).", "r²SCAN+rVV10 relaxation of a slab in our DFT code, 3 runs (96 to 222 atoms): 73 to 873 s each on 16 vCPUs (Intel Xeon).", "r²SCAN+rVV10 single point of a slab in our DFT code, 3 runs (96 to 222 atoms): 53 to 778 s each on 16 vCPUs (AMD EPYC, Intel Xeon)."]}